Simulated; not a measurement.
{"title": "Diffusion of Ag through NbO-type WN, as an interstitial", "series": ["Ag in conducting nitrides, between the sites", "Guests in NbO-type WN, between the sites"], "method": "Plane-wave PAW DFT in our DFT code, in a neutral periodic cell of the ideal crystal, of fixed size, at 0 K, with no zero-point energy or spin–orbit coupling. The learned potentials PET-MAD-S 1.6 and PET-OMat-S 1.0 proposed starting structures, and give none of the values. r²SCAN relaxed them with quicker settings: a 2×2×2 k-mesh, a smearing of 0.2 eV, coarser grids, larger cores for a host's late metals, and plane waves that fade out around 390 eV. r²SCAN's energies are single points at those structures, on a 6×6×6 mesh (interpolated from a coarser one) with that cutoff at 510 eV and a search for lower electronic and magnetic states, and are extrapolated from a smearing of 0.1 eV to none. PBEsol, RPBE and optB86b-vdW gave single points on the coarse mesh, with spin only where r²SCAN has moments and with those structures stretched to each one's own lattice, and take r²SCAN's correction for the mesh. HSE06 did likewise at r²SCAN's lattice, for r²SCAN's lowest form and highest saddle alone, though a hybrid on so coarse a mesh is unreliable in a conductor.", "search": "As the barrier was high, each potential led a search of its own. In the one that is kept, the potential found 21 forms and tried 69 paths between them. Over both, r²SCAN made 40 relaxations, screened the saddles that could matter by single points, and made 5 climbing-image elastic bands, from bent starts. No saddle's vibrations were calculated. The search lets the guest push out a host atom that stays near, but adds no other defect to the ideal crystal. This is diffusion through the perfect lattice, while in a real film grain boundaries are often much faster.", "definitions": "The migration barrier is the highest saddle of the lowest path found on which the guest can travel without end, over the defect's lowest form. The highest saddle over the guest's own element is the solution energy plus the barrier. The guest comes from face-centred cubic Ag. A relaxation volume is by how much the defect would swell a free crystal, and directions are on the conventional cell's three axes.", "known_errors": "Interstitials' barriers in compounds haven't been checked against measurements. In tests, a final mesh 1.6 times as dense moved 9 barriers by 0.01 eV on average (0.4% of their size, and 0.03 eV at most), and 21 vacancies' formation energies by 0.03 eV on average (1.4% of their size, and 0.13 eV at most). Cells of twice the size moved 14 barriers by 0.09 eV on average (3.0% of their size, and 0.39 eV at most), and 12 vacancies' formation energies by 0.07 eV on average (2.3% of their size, and 0.29 eV at most). VASP in our DFT code's place moved 7 barriers by 0.01 eV on average (0.3% of their size, and 0.02 eV at most), and 4 vacancies' formation energies by 0.01 eV on average (0.3% of their size, and 0.02 eV at most). The search can miss a lower path or form. Of 53 routes that a test searched again, twice as hard and with other potentials, 4 ended with a saddle or a resting form over 0.1 eV lower, and 2 with one that much higher, by up to 23% of the barrier. ", "host": {"name": "NbO-type WN", "structure": "NbO type, which is rock salt with ordered vacancies on a quarter of both sites", "space_group": "Pm-3m (221)", "r²SCAN lattice constants, Å": [4.101, 4.101, 4.101], "r²SCAN bulk modulus, GPa": 371, "supercell": "96 sites, at least 11.6 Å from their images", "formation energy, eV per atom": {"r²SCAN": -0.48, "PBEsol": -0.55, "RPBE": -0.24, "optB86b-vdW": -0.54}, "r²SCAN mean Bader charges, e": {"W": 1.51, "N": -1.51}, "r²SCAN chemical potentials, in eV from the pure elements'": {"W-rich": {"W": 0.0, "N": -0.96}, "N-rich": {"W": -0.96, "N": 0.0}}}, "values": {"migration barrier, eV": {"r²SCAN": 3.81, "PBEsol": 4.06, "RPBE": 3.7, "optB86b-vdW": 3.82, "HSE06": 4.38}, "solution energy, eV": {"r²SCAN": 5.14, "PBEsol": 4.66, "RPBE": 5.03, "optB86b-vdW": 4.75}, "highest saddle over the guest's own element, eV": {"r²SCAN": 8.95, "PBEsol": 8.72, "RPBE": 8.73, "optB86b-vdW": 8.56}, "directions": "That barrier is for travel in all three dimensions.", "with the guest never resting on a host atom's site": {"lowest such form over the lowest of all, eV": {"r²SCAN": 0.55, "PBEsol": 0.86, "RPBE": 0.81, "optB86b-vdW": 0.75}, "migration barrier from that form, eV": {"r²SCAN": 3.26, "PBEsol": 3.2, "RPBE": 2.89, "optB86b-vdW": 3.06}}, "agreement": "r²SCAN, PBEsol, RPBE and optB86b-vdW put the migration barrier from 3.70 to 4.06 eV, a spread of 9% of r²SCAN's value."}, "rates": {"about": "Each is log₁₀ of a rate in s⁻¹, as ν exp(−E/kT) with that functional's energy. ν is 5.1 THz, the frequency in a sine-shaped well of the limiting hop's r²SCAN height, length and mass. That leaves out the entropy and the number of equivalent hops, which can add two or more decades, and an error of 0.1 eV is 0.75 decades at 400 °C.", "one interstitial's passages over the highest saddle": {"100 °C": {"r²SCAN": -38.7, "PBEsol": -42.1, "RPBE": -37.3, "optB86b-vdW": -38.8}, "400 °C": {"r²SCAN": -15.8, "PBEsol": -17.7, "RPBE": -15.0, "optB86b-vdW": -15.9}, "800 °C": {"r²SCAN": -5.2, "PBEsol": -6.4, "RPBE": -4.7, "optB86b-vdW": -5.2}}}, "the lowest form, in r²SCAN": {"form": "The guest is on a site of W, 0.05 Å from its centre. An atom of W (3.2 Å from the guest) lies off the sites, 2.12 Å from an atom of N.", "guest's nearest atoms' distances, Å": {"N": [2.15, 2.16, 2.21, 2.23]}, "guest's Bader charge, e": 0.39, "guest's Bader volume, Å³": 13.4, "guest's moment, μB": 0.0, "relaxation volume, Å³": 12.1, "atoms around the guest (x y z from it, Å)": "N 2.15 0.00 -0.05; N -0.05 0.00 2.16; N -2.20 0.00 -0.13; N -0.15 0.00 -2.23; W 2.07 1.97 -0.03; W 2.07 -1.98 -0.03; W -0.03 1.99 2.07; W -0.03 -2.00 2.07; W -2.15 2.08 0.00; W -2.15 -2.09 0.00; W 0.02 2.08 -2.16; W 0.02 -2.08 -2.16; W -2.29 0.00 -2.25; N 2.02 2.02 2.01; N 2.02 -2.03 2.01"}, "the highest saddle, in r²SCAN": {"on a hop in which": "the guest moves 2.38 Å", "guest's nearest atoms' distances, Å": {"W": [2.41, 2.41, 2.41, 2.42], "N": [2.9, 2.9, 2.9, 2.9, 2.92, 2.92, 2.93, 2.93, 2.96]}, "guest's Bader charge, e": -0.39, "guest's Bader volume, Å³": 16.2, "guest's moment, μB": 0.0, "relaxation volume, Å³": 20.0, "atoms around the guest (x y z from it, Å)": "W -0.09 0.00 2.41; W 0.02 0.00 -2.41; W 2.41 0.00 -0.09; W -2.41 0.00 0.03; N -2.07 -2.02 0.02; N -2.07 2.02 0.02; N 0.01 -2.02 -2.07; N 0.01 2.02 -2.07; N 2.10 2.03 0.02; N 2.10 -2.03 0.02; N 0.01 2.03 2.11; N 0.01 -2.03 2.11; N 2.10 0.00 2.09"}, "path": {"about": "Energies here are r²SCAN's with the quicker settings, over form A, which is the lowest with the final ones. These hops can be repeated without end, and each round advances the guest by 2.9 Å along [0 1 -1] on average.", "forms": {"A": {"energy, eV": 0.0, "form": "The guest is on a site of W, 0.05 Å from its centre. An atom of W (3.2 Å from the guest) lies off the sites, 2.12 Å from an atom of N."}, "B": {"energy, eV": 0.67, "form": "The guest lies off the sites, 1.19 Å from the nearest. Empty or shared site: N (1.2 Å from the guest). An atom of N (3.2 Å from the guest) lies off the sites, 2.19 Å from an atom of W."}, "C": {"energy, eV": 0.7, "form": "The guest lies off the sites, 2.03 Å from the nearest."}}, "hops": [{"from": "B", "to": "C", "in which": "an atom of N moves 2.92 Å", "top, eV": 3.52}, {"from": "C", "to": "B", "in which": "an atom of N moves 2.92 Å", "top, eV": 3.52}, {"from": "B", "to": "B", "in which": "the guest moves 2.38 Å", "top, eV": 3.97}]}, "run_times": ["r²SCAN relaxation of the perfect supercell, in our DFT code (96 atoms): 46 s on 16 vCPUs (AMD EPYC).", "r²SCAN single points at the full cutoff, on the fine mesh with a search for lower electronic states, and on the coarse mesh, in our DFT code, 4 runs (96 to 97 atoms): 557 to 944 s each on 16 vCPUs (AMD EPYC).", "single points in PBEsol, RPBE, optB86b-vdW, in our DFT code, 2 runs (96 to 97 atoms): 85 to 354 s each on 8 vCPUs (AMD EPYC).", "relaxations of a reference crystal or molecule in each functional, in our DFT code, 8 runs (1 to 6 atoms): 6 to 20 s each on 8 vCPUs (AMD EPYC).", "a search for forms and paths with the learned potential PET-OMat-S 1.0, which only proposes structures (97 atoms): 899 s on 8 vCPUs (Intel Xeon).", "a stretch of the search for the lowest path, which is many r²SCAN relaxations and elastic bands, in our DFT code, 2 runs (97 atoms): 1,428 to 1,732 s each on 16 vCPUs (AMD EPYC).", "a search for forms and paths with the learned potential PET-MAD-S 1.6, which only proposes structures (97 atoms): 6,894 s on 8 vCPUs (AMD EPYC).", "single points in HSE06, in our DFT code (97 atoms): 35 s on one H200."]}